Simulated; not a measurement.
{"film": "amorphous InGaZnO₄ of low density (4.75 g/cm³)", "defect": "an oxygen vacancy", "series": "Oxygen vacancies in amorphous InGaZnO₄ of low density (4.75 g/cm³), from site to site", "method": "Plane-wave PAW DFT in our DFT code, at the one k-point (¼, ¼, ¼) and at the film's own fixed lattice. r²SCAN found the structures, with the middle of a smooth cutoff at 330 eV in the searches and then at 540 eV. HSE06, DD-PBE0 and HISS are single points at those structures, at 510 eV. DD-PBE0 has 1/ε∞ = 0.337 of exact exchange, by the film's calculated ε∞, and HISS is a double range-separated hybrid. An even number of electrons was relaxed without spin, and then tested for a lower magnetic state in r²SCAN, but in the hybrids only at saddles with a narrow gap. \"HSE06, relaxed\" is no single point, but has each structure converged again in HSE06. At each charge DFT relaxed starting structures about the site, and for a full shell that stayed there a learned potential proposed more. The lowest form at the site was taken, which needn't be the lowest in the cell. Where hops were searched, it then settled, step by step, into any lower minimum that it reaches with its electrons kept, either over less than 0.2 eV or, if that minimum is no hop away, by a way no higher than its lowest hop. Values are for the settled form unless they say otherwise. A vacancy lies at that O site of the perfect film which is left over when all O are matched to those by the least movement, so it can move while trapped electrons stay on some of the same metals. An ionised one often settles at another site, and its main level then includes that move. Annealing, which wasn't done, would let an ionised one find lower sites and the glass close up further about it, and so raise its levels. A hop moves an O or H by over 1.5 Å to another site, or changes what an H is bonded to. It keeps any trapped electrons at every minimum and saddle on its way, and in r²SCAN has a barrier back of at least 0.15 eV. Its barrier is r²SCAN's highest saddle over the start, with no zero-point energy or correction for images. Where it has several, those within 0.1 eV of that one were tested too, and some lower ones, as where its prefactor is large. Its rate adds the waiting time over any of them that lengthens the wait by a quarter or more in some method. An untested one may still be the slowest. A rate is along that one way, and counts no time in any minimum but the start. A hop's end may fall further. A single hop may be undone, so these aren't the activation energies of diffusion. Climbing-image nudged elastic bands (NEBs) ran towards the likeliest neighbouring minima. A saddle was sought at each hump, and any that converged was relaxed down both sides, until saddles, or NEBs with no hump, joined the two ends, or a few rounds had run. The lowest hops found are given, with each sort of end in turn. Rates are from harmonic transition-state theory with quantum modes and no thermal expansion, times Skodje and Truhlar's tunnelling factor for a parabolic barrier. A prefactor is one saddle's rate divided by exp(−barrier/kT), so it includes the zero-point energy, which the barrier leaves out. Every method's rate has r²SCAN's prefactor, in which any other mode within 15 cm⁻¹ of zero counts as 15. The modes are the whole cell's, at the lower cutoff. Structures and charges are r²SCAN's. In, Ga and Zn count as bonded to O within 2.65, 2.35 and 2.5 Å, and to H within 2.45, 2.2 and 2.25. A bond to O is broken or made if it passes that by 0.15 Å on both sides. Coordinates are in Å from the O, the vacant site, the H or the middle of two H.", "film's_making": "The film is modelled by 8 cubic, periodic and stoichiometric cells of 168 atoms, with no surface and no hydrogen of their own. A learned potential cooled each from a melt, at 10 K/ps from 1,900 to 700 K, in a swollen box that it then released, which left it less dense, with wider voids. r²SCAN relaxed the cells to zero pressure, though a cube keeps a shear stress of about 1 GPa, and aged them: it put a vacancy (neutral, and +2) or a proton at each O, or a hydride beside each metal atom, relaxed, undid that and relaxed again, and kept any form that was over 0.04 eV lower with no O–O or metal–metal bond. A wider search can still find lower ones. A sputtered or ALD film isn't made so, and its structure may differ.", "known_errors": "At 34 sites r²SCAN's search was repeated with twice the effort and another seed. Of their 50 lowest barriers, 37 stayed within 0.05 eV. The rest moved by a median of 24%, and three several-fold, mostly as the defect began in another form. At the full cutoff and with opposite finite differences, 12 hops' r²SCAN prefactors moved by 0.08 of a decade (root mean square; 20%), but the harmonic approximation itself wasn't tested. Converged again in cells eight times as large, in r²SCAN at the lower cutoff, 61 barriers moved by 0.10 eV (root mean square; 12% of their mean), and most where the defect rearranges the film widely. Nine more had saddles whose filled level lay over r²SCAN's conduction edge or within 0.3 eV of it, and at least four of those ionised. Even with their electrons kept at the defect, the nine fell by 25% on average (17% in HSE06 at those structures), and two by over 75%. At the same structures, 31 r²SCAN barriers differed in VASP by 0.05 eV (root mean square; 6%). Against the RPA at the same structures, 36 barriers of defects with H were on average 12% lower in r²SCAN, and 7 to 8% in HSE06 and DD-PBE0, while HISS's scattered by 12%. For 24 of bare vacancies, the root mean square difference was 5% in HSE06 and DD-PBE0, 10% in r²SCAN and 14% in HISS. ", "lab_check": "We found no measured barrier or rate that is known to be this defect's, so these values are unchecked. Models of films' anneals and transistors' drift that were built on like calculations have missed their tests against measurements.", "cell": {"atoms": "In24 Ga24 Zn24 O96", "side_Å": 13.98, "film's_density_g/cm³": 4.75}, "site": "cell 8, site 114 (InGa2), an O that was chosen at random, apart from its cell's others", "charges": [{"charge": "+2", "start": {"vacant_O_site_in_the_perfect_film": {"its_metals_(and_how_many_O_each_has)": "Ga at 1.86 Å (4 O), Ga at 1.89 Å (4 O), In at 2.09 Å (4 O)", "Bader_charge_e": -1.32, "electron's_potential_energy_over_the_mean_at_O_eV": -0.69}}, "search": "9 relaxations at neighbouring places, 31 NEBs and 25 saddles", "hops": [{"hop": "the vacancy moves", "saddles_on_the_way": 3, "at_the_highest": "a rearrangement on the way", "film's_change": {"furthest_move": "O by 1.77 Å", "move_over_0.5_Å": "9 O, 1 In, 4 Ga and 3 Zn", "bonds_broken": "3 In–O, 4 Ga–O and 2 Zn–O", "bonds_made": "1 In–O and 2 Ga–O"}, "saddle": {"its_unstable_mode_moves_most": "Ga", "moving_O's_metals": "Zn at 1.92 Å (4 O), Zn at 1.99 Å (4 O), In at 2.11 Å (5 O)", "atoms_within_3.5_Å_of_the_moving_O_xyz": "O 0.00 0.00 0.00; Zn 0.00 1.87 -0.44; Zn 1.91 0.11 0.54; In -1.35 -1.21 -1.09; Ga 0.91 -2.49 0.32; O 2.26 -1.63 -0.56; O 0.31 1.89 -2.40; O -0.61 -3.05 -0.39; O -0.64 -0.88 -3.02; O 2.84 1.44 -0.52; O 2.20 -0.02 2.39; O -3.16 -0.77 -0.20; Zn 2.21 1.33 -2.25", "imaginary_wavenumber_cm⁻¹": 52}, "end": {"metals_about_the_emptied_site": "Ga3"}, "end_over_the_start_eV": {"r²SCAN": 0.32, "HSE06": 0.09, "DD-PBE0": 0.03, "HISS": -0.08, "HSE06, relaxed": 0.08}, "barrier_eV": {"r²SCAN": 0.6, "HSE06": 0.45, "DD-PBE0": 0.41, "HISS": 0.32, "HSE06, relaxed": 0.45}, "barrier's_range_across_methods": {"eV": 0.27, "percent_of_their_mean": 62}, "zero-point_change_eV": 0.05, "other_saddles_that_slow_it": [{"over_r²SCAN's_highest_eV": {"r²SCAN": -0.15, "HSE06": -0.01, "DD-PBE0": 0.09, "HISS": 0.18}, "imaginary_wavenumber_cm⁻¹": 107, "zero-point_change_eV": -0.02, "prefactor_THz": {"100 °C": 52.0, "250 °C": 52.0, "400 °C": 51.0}}], "rates": {"100 °C": {"prefactor_THz": 1.5, "log10_of_the_rate_per_second": {"r²SCAN": 4.1, "HSE06": 6.1, "DD-PBE0": 6.5, "HISS": 6.9, "HSE06, relaxed": 6.1}, "range_in_decades": 2.8}, "250 °C": {"prefactor_THz": 2.1, "log10_of_the_rate_per_second": {"r²SCAN": 6.6, "HSE06": 8.0, "DD-PBE0": 8.3, "HISS": 8.7, "HSE06, relaxed": 8.0}, "range_in_decades": 2.1}, "400 °C": {"prefactor_THz": 2.4, "log10_of_the_rate_per_second": {"r²SCAN": 7.9, "HSE06": 9.0, "DD-PBE0": 9.3, "HISS": 9.7, "HSE06, relaxed": 9.0}, "range_in_decades": 1.7}}, "notes": ["Its rates count the other saddle given too, while the barrier and the prefactor beside them are those of r²SCAN's highest alone. A height over it is from single points at both saddles, as the search left them, with spin tested only at a narrow gap. Relaxed HSE06 takes HSE06's."]}, {"hop": "the vacancy moves", "saddles_on_the_way": 1, "film's_change": {"furthest_move": "O by 1.81 Å", "move_over_0.5_Å": "7 O, 3 Ga and 2 Zn", "bonds_broken": "3 Ga–O and 1 Zn–O", "bonds_made": "2 Ga–O"}, "saddle": {"its_unstable_mode_moves_most": "O", "moving_O's_metals": "Ga at 1.82 Å (5 O), In at 2.04 Å (4 O)", "atoms_within_3.5_Å_of_the_moving_O_xyz": "O 0.00 0.00 0.00; Ga -1.33 -1.05 0.67; In 1.96 -0.24 0.49; O -0.44 -1.48 2.35; O 2.13 -1.77 -0.88; O -2.78 0.06 1.19; O -2.53 -1.34 -1.10; Ga 0.78 -2.28 -2.03; O -1.54 2.53 1.28; Ga 0.12 2.74 1.80; In -3.07 0.78 -0.87; O -0.16 -1.24 -3.17", "imaginary_wavenumber_cm⁻¹": 59}, "end": {"metals_about_the_emptied_site": "InGa2"}, "end_over_the_start_eV": {"r²SCAN": 0.12, "HSE06": 0.15, "DD-PBE0": 0.19, "HISS": 0.15, "HSE06, relaxed": 0.16}, "barrier_eV": {"r²SCAN": 1.09, "HSE06": 1.16, "DD-PBE0": 1.23, "HISS": 1.28, "HSE06, relaxed": 1.16}, "barrier's_range_across_methods": {"eV": 0.19, "percent_of_their_mean": 16}, "zero-point_change_eV": -0.01, "rates": {"100 °C": {"prefactor_THz": 4.5, "log10_of_the_rate_per_second": {"r²SCAN": -2.1, "HSE06": -3.0, "DD-PBE0": -4.0, "HISS": -4.6, "HSE06, relaxed": -3.0}, "range_in_decades": 2.5}, "250 °C": {"prefactor_THz": 4.4, "log10_of_the_rate_per_second": {"r²SCAN": 2.1, "HSE06": 1.5, "DD-PBE0": 0.8, "HISS": 0.3, "HSE06, relaxed": 1.5}, "range_in_decades": 1.8}, "400 °C": {"prefactor_THz": 4.4, "log10_of_the_rate_per_second": {"r²SCAN": 4.5, "HSE06": 4.0, "DD-PBE0": 3.4, "HISS": 3.1, "HSE06, relaxed": 4.0}, "range_in_decades": 1.4}}}, {"hop": "the vacancy moves", "saddles_on_the_way": 6, "film's_change": {"furthest_move": "O by 2.72 Å", "move_over_0.5_Å": "22 O, 3 Ga, 6 Zn and 2 In", "bonds_broken": "5 In–O, 4 Ga–O and 5 Zn–O", "bonds_made": "5 In–O, 3 Ga–O and 4 Zn–O"}, "saddle": {"its_unstable_mode_moves_most": "O", "moving_O's_metals": "Ga at 1.80 Å (4 O), In at 1.96 Å (3 O)", "atoms_within_3.5_Å_of_the_moving_O_xyz": "O 0.00 0.00 0.00; Ga -0.81 0.21 1.59; In 1.01 1.14 -1.24; Ga -2.77 0.26 -0.48; O -2.40 1.05 1.12; O -2.12 -0.53 -1.95; O 1.44 -2.54 -0.40; O 0.80 -0.06 -2.84; O -1.22 -1.43 2.33; O 0.10 1.25 2.74", "imaginary_wavenumber_cm⁻¹": 89}, "end": {"metals_about_the_emptied_site": "InGaZn2"}, "end_over_the_start_eV": {"r²SCAN": 0.32, "HSE06": 0.38, "DD-PBE0": 0.43, "HISS": 0.47, "HSE06, relaxed": 0.36}, "barrier_eV": {"r²SCAN": 1.67, "HSE06": 1.5, "DD-PBE0": 1.44, "HISS": 1.37, "HSE06, relaxed": 1.49}, "barrier's_range_across_methods": {"eV": 0.3, "percent_of_their_mean": 20}, "zero-point_change_eV": 0.03, "rates": {"100 °C": {"prefactor_THz": 41.0, "log10_of_the_rate_per_second": {"r²SCAN": -8.9, "HSE06": -6.6, "DD-PBE0": -5.8, "HISS": -4.8, "HSE06, relaxed": -6.5}, "range_in_decades": 4.1}, "250 °C": {"prefactor_THz": 59.0, "log10_of_the_rate_per_second": {"r²SCAN": -2.3, "HSE06": -0.6, "DD-PBE0": -0.1, "HISS": 0.6, "HSE06, relaxed": -0.6}, "range_in_decades": 2.9}, "400 °C": {"prefactor_THz": 68.0, "log10_of_the_rate_per_second": {"r²SCAN": 1.3, "HSE06": 2.6, "DD-PBE0": 3.1, "HISS": 3.6, "HSE06, relaxed": 2.7}, "range_in_decades": 2.3}}}]}, {"charge": "0", "start": {"vacant_O_site_in_the_perfect_film": {"its_metals_(and_how_many_O_each_has)": "Ga at 1.86 Å (4 O), Ga at 1.89 Å (4 O), In at 2.09 Å (4 O)", "Bader_charge_e": -1.32, "electron's_potential_energy_over_the_mean_at_O_eV": -0.69}, "trapped_electrons": {"of_the_highest_filled_level": "In with 3 O has 22% (and gains 0.67 e), Ga with 3 O has 16% (and gains 0.49 e)", "closest_of_those_metals": "In–Ga at 2.68 Å, against 3.47 in the perfect film"}}, "search": "10 relaxations at neighbouring places, 34 NEBs and 37 saddles", "ionising": "It can give electrons to the conduction band. In r²SCAN the lowest such way found has its top 0.67 eV over the start. That is only an upper bound, and has no rate, since the band lies well over its true edge at this k-point. That way is lower than any hop that was found at this charge, so in r²SCAN it would probably ionise first.", "hops": [{"hop": "the vacancy moves", "saddles_on_the_way": 5, "film's_change": {"furthest_move": "O by 2.89 Å", "move_over_0.5_Å": "7 O, 1 In, 1 Zn and 1 Ga", "bonds_broken": "1 In–O, 2 Ga–O and 4 Zn–O", "bonds_made": "3 Ga–O and 1 Zn–O"}, "saddle": {"its_unstable_mode_moves_most": "O", "moving_O's_metals": "Ga at 1.79 Å (4 O), In at 2.08 Å (3 O)", "atoms_within_3.5_Å_of_the_moving_O_xyz": "O 0.00 0.00 0.00; Ga -0.71 -0.43 1.59; In 0.25 1.46 -1.45; Ga -2.32 0.33 -0.71; O -2.52 -0.42 0.97; O 0.62 -0.04 -2.87; O -0.12 0.68 2.90; O 1.34 -2.71 -0.63; O -2.12 -0.76 -2.13; Zn 2.43 -1.86 0.66; Zn 1.74 0.78 2.69; O -0.98 -2.01 2.42; O 2.09 -1.15 2.42; O 1.84 2.77 -1.06", "imaginary_wavenumber_cm⁻¹": 180}, "end": {"trapped_electrons": {"of_the_highest_filled_level": "In with 3 O has 46% (and gains 0.98 e)"}, "metals_about_the_emptied_site": "InGaZn2"}, "end_over_the_start_eV": {"r²SCAN": 0.8, "HSE06": 0.68, "DD-PBE0": 0.77, "HISS": 0.74, "HSE06, relaxed": 0.64}, "barrier_eV": {"r²SCAN": 1.58, "HSE06": 1.62, "DD-PBE0": 1.64, "HISS": 1.62, "HSE06, relaxed": 1.61}, "barrier's_range_across_methods": {"eV": 0.05, "percent_of_their_mean": 3}, "zero-point_change_eV": 0.01, "rates": {"100 °C": {"prefactor_THz": 23.0, "log10_of_the_rate_per_second": {"r²SCAN": -8.0, "HSE06": -8.5, "DD-PBE0": -8.7, "HISS": -8.6, "HSE06, relaxed": -8.3}, "range_in_decades": 0.7}, "250 °C": {"prefactor_THz": 26.0, "log10_of_the_rate_per_second": {"r²SCAN": -1.8, "HSE06": -2.2, "DD-PBE0": -2.4, "HISS": -2.2, "HSE06, relaxed": -2.1}, "range_in_decades": 0.5}, "400 °C": {"prefactor_THz": 27.0, "log10_of_the_rate_per_second": {"r²SCAN": 1.6, "HSE06": 1.3, "DD-PBE0": 1.2, "HISS": 1.3, "HSE06, relaxed": 1.4}, "range_in_decades": 0.4}}, "notes": ["At the end, in r²SCAN, the highest filled level lies over the conduction edge or within 0.3 eV of it, so in a larger cell the band may take its electrons."]}], "notes": ["Its first way out only rearranged the O about it, while its electrons stayed on the same two metals. The search went on past such minima, and counted them as its own site."]}], "note_on_the_runs": "A run of rough relaxations has up to four, with the time of all and the steps of the longest.", "run_times": ["rough r²SCAN relaxations of a search, in our DFT code, 6 runs (167 atoms): 153 to 881 s each on 8 vCPUs (AMD EPYC).", "rough r²SCAN bands, with their saddles and descents, in our DFT code, 57 runs (167 atoms): 119 to 2,193 s each on 8 vCPUs (AMD EPYC).", "r²SCAN saddle search and single point, in our DFT code, 5 runs (167 atoms): 377 to 731 s each on 8 vCPUs (AMD EPYC, Intel Xeon).", "single points in HSE06, DD-PBE0, HISS, with the search for lower states, in our DFT code, 6 runs (167 atoms): 40 to 67 s each on one H200.", "HSE06 saddle search and single point, in our DFT code, 3 runs (167 atoms): 37 to 44 s each on one H200.", "r²SCAN relaxation and single point, in our DFT code, 4 runs (167 atoms): 219 to 324 s each on 8 vCPUs (AMD EPYC).", "HSE06 relaxation and single point, in our DFT code, 3 runs (167 atoms): 25 to 30 s each on one H200.", "the whole cell's rough r²SCAN force constants, by finite differences, in our DFT code, 5 runs (167 atoms): 181 to 243 s each on one H200.", "rough r²SCAN bands, with their saddles and descents, in our DFT code, 8 runs (167 atoms): 35 to 77 s each on one H100.", "single points in HSE06, DD-PBE0, HISS, with the search for lower states, in our DFT code, 2 runs (167 atoms): 52 to 63 s each on one H100.", "HSE06 saddle search and single point, in our DFT code (167 atoms): 42 s on one H100.", "HSE06 relaxation and single point, in our DFT code (167 atoms): 27 s on one H100.", "the whole cell's rough r²SCAN force constants, by finite differences, in our DFT code, 3 runs (167 atoms): 256 to 285 s each on one H100.", "single points in r²SCAN, HSE06, DD-PBE0, HISS, with the search for lower states, in our DFT code, 3 runs (167 atoms): 53 to 68 s each on one H100."]}